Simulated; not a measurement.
{"formula": "LaRh4Cu", "space_group": "P-6m2", "property": "Bader charges", "method": {"name": "r²SCAN, with Bader's analysis of the density", "program": "our DFT code", "known_error": "In our tests on over 100 crystals, our DFT code's and VASP's mean charges of an element differed by 0.01 e in the median, and by about 0.3 e at most, in perchlorates, where our DFT code's match a calculation with all the electrons."}, "notes": ["A Bader charge is not an oxidation state: in a salt it's usually smaller, and in an alloy it also counts how the atoms share the space.", "Our own script averages the atoms' charges, and gives any maximum of the density on a bond between two like atoms of a non-metal or metalloid to those atoms.", "Electrons between the atoms, as in an electride, count as an atom's unless the density has a maximum there."], "values": {"mean_charges_e": {"La": 1.62, "Rh": -0.4, "Cu": -0.01}, "mean_basin_volumes_Å3": {"La": 19.9, "Rh": 17.3, "Cu": 12.4}}, "structure": {"cell": {"a": 5.278, "c": 4.207}, "sites": [["La", "1a", 0, 0, 0], ["Rh", "1c", "1/3", "2/3", 0], ["Rh", "3k", 0.501, 0.499, 0.5], ["Cu", "1e", "2/3", "1/3", 0]], "relaxed_in": "r²SCAN", "starting_structure": "a guess, made by putting other elements into another crystal's structure, and relaxing or resizing it with learned potentials"}, "ground_state": {"method": "r²SCAN", "program": "our DFT code", "energy_above_hull_meV_per_atom": 0, "magnetic_order": "none"}, "run_times": {"this_property": ["Our DFT code, r²SCAN single point with Bader charges (6 atoms, 1,200 k-points): 36 s on 4 vCPUs (AMD EPYC)."]}}